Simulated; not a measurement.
{"formula": "In2Sb2O5Cl2", "space_group": "P-1", "property": "Bader charges", "method": {"name": "r²SCAN+rVV10, with Bader's analysis of the density", "program": "our DFT code", "known_error": "In our tests on over 100 crystals, our DFT code's and VASP's mean charges of an element differed by 0.01 e in the median, and by about 0.3 e at most, in perchlorates, where our DFT code's match a calculation with all the electrons."}, "notes": ["Sites are numbered by element in the order of the structure's list, and are given only where an element's atoms differ by 0.05 e or more.", "A Bader charge is not an oxidation state: in a salt it's usually smaller, and in an alloy it also counts how the atoms share the space.", "Our own script averages the atoms' charges, and gives any maximum of the density on a bond between two like atoms of a non-metal or metalloid to those atoms.", "The values leave out spin–orbit coupling.", "The remaining notes are on the crystal's structure and ground state.", "The gap in r²SCAN+rVV10 is typically 20 to 30% too narrow, by our tests."], "values": {"mean_charges_e": {"In": 1.97, "Sb": 1.92, "O": -1.28, "Cl": -0.68}, "charges_of_unlike_sites_e": {"Cl1": -0.65, "Cl2": -0.7}, "mean_basin_volumes_Å3": {"In": 12.5, "Sb": 22.5, "O": 14.7, "Cl": 29.8}}, "structure": {"cell": {"a": 6.745, "b": 7.612, "c": 9.24, "alpha": 107.2, "beta": 106.9, "gamma": 101.85}, "sites": [["In", "2i", 0.0827, 0.3017, 0.4738], ["In", "2i", 0.365, 0.7792, 0.3544], ["Sb", "2i", 0.2111, 0.2386, 0.8139], ["Sb", "2i", 0.4273, 0.8403, 0.7758], ["O", "2i", 0.056, 0.7834, 0.3572], ["O", "2i", 0.1691, 0.953, 0.7379], ["O", "2i", 0.1941, 0.6074, 0.6158], ["O", "2i", 0.3376, 0.2681, 0.6507], ["O", "2i", 0.4842, 0.0837, 0.3865], ["Cl", "2i", 0.2574, 0.3942, 0.2871], ["Cl", "2i", 0.2456, 0.7117, 0.0518]], "relaxed_in": "r²SCAN+rVV10", "starting_structure": "a guess, made by putting other elements into another crystal's structure, and relaxing or resizing it with learned potentials"}, "ground_state": {"method": "r²SCAN+rVV10", "program": "our DFT code", "energy_above_hull_meV_per_atom": 1, "magnetic_order": "none"}, "run_times": {"this_property": ["Our DFT code, r²SCAN+rVV10 single point with Bader charges (22 atoms, 112 k-points): 18 s on 16 vCPUs (AMD EPYC)."]}}